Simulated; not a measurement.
{"formula": "Sr7Pd4O15", "space_group": "Pc", "property": "elastic stiffness", "method": {"name": "r²SCAN, from the stresses under strains of about 1% with the atoms relaxed, at 0 K", "program": "dft", "known_error": "In our tests of r²SCAN on semiconductors and insulators without moments, the bulk modulus was typically 6% from the measured one (167 crystals), and the shear modulus 4%, mostly too high (57)."}, "notes": ["The constants are the independent ones, in Voigt's notation, with x along a and y in the plane of a and b.", "The first three moduli are a polycrystal's, as Hill's means of Reuss's and Voigt's bounds, and they give the sound speeds and the Debye temperature. The hydrostatic bulk modulus is a single crystal's, in the limit of zero pressure. The minimum conductivity is Cahill's estimate of what vibrations alone would carry in the same solid fully disordered, at high temperature, and isn't the crystal's.", "An elastically stable crystal can still have unstable vibrations.", "The remaining notes are on the crystal's structure and ground state.", "In our tests on compounds of Rh, Ir, Pd, Pt or Au with oxygen or a halogen, the gap in r²SCAN was typically 30 to 50% narrower than HSE06's, which may itself be too wide."], "structure": {"cell": {"a": 6.88, "b": 9.805, "c": 10.871, "beta": 92.24}, "sites": [["Sr", "2a", 0, 0.0562, 0], ["Sr", "2a", 0.0111, 0.4415, 0.9428], ["Sr", "2a", 0.1653, 0.258, 0.2752], ["Sr", "2a", 0.3626, 0.3993, 0.6648], ["Sr", "2a", 0.5031, 0.2394, 0.9641], ["Sr", "2a", 0.6447, 0.1092, 0.2737], ["Sr", "2a", 0.8444, 0.2365, 0.671], ["Pd", "2a", 0.2261, 0.0738, 0.7496], ["Pd", "2a", 0.4204, 0.0945, 0.5415], ["Pd", "2a", 0.5859, 0.4198, 0.3974], ["Pd", "2a", 0.7801, 0.4259, 0.1881], ["O", "2a", 0.0522, 0.4898, 0.1812], ["O", "2a", 0.1435, 0.2269, 0.8523], ["O", "2a", 0.1581, 0.1696, 0.5935], ["O", "2a", 0.2956, 0.0545, 0.3817], ["O", "2a", 0.3294, 0.0798, 0.1281], ["O", "2a", 0.3583, 0.47, 0.9362], ["O", "2a", 0.4268, 0.2735, 0.4606], ["O", "2a", 0.4991, 0.3635, 0.2199], ["O", "2a", 0.5036, 0.1503, 0.7211], ["O", "2a", 0.6733, 0.0205, 0.4973], ["O", "2a", 0.7051, 0.4187, 0.8101], ["O", "2a", 0.716, 0.4375, 0.5596], ["O", "2a", 0.8376, 0.2679, 0.0805], ["O", "2a", 0.8377, 0.3219, 0.3456], ["O", "2a", 0.9617, 0.0038, 0.2546]], "relaxed_in": "r²SCAN", "starting_structure": "a guess, made by putting other elements into another crystal's structure, and relaxing or resizing it with learned potentials"}, "values": {"bulk_modulus_GPa": 108, "shear_modulus_GPa": 48.9, "young_modulus_GPa": 127, "poisson_ratio": 0.3, "elastically_stable": true, "elastic_constants_GPa": {"C11": 219, "C12": 73.8, "C13": 79.3, "C22": 171, "C23": 74.2, "C33": 151, "C44": 42.3, "C55": 51.9, "C66": 53.5, "C15": -13.4, "C25": 2.9, "C35": -21.8, "C46": 4.8}, "density_g_per_cm3": 5.8, "hydrostatic_bulk_modulus_GPa": 106, "bulk_modulus_bounds_GPa": [106, 111], "shear_modulus_bounds_GPa": [47.2, 50.5], "universal_anisotropy_index": 0.39, "bulk_over_shear_modulus": 2.21, "young_moduli_along_x_y_z_GPa": [168, 124, 99.5], "linear_compressibilities_along_x_y_z_per_TPa": [2.11, 3.01, 4.36], "longitudinal_sound_speed_km_per_s": 5.47, "transverse_sound_speed_km_per_s": 2.9, "mean_sound_speed_km_per_s": 3.24, "debye_temperature_K": 400, "minimum_lattice_thermal_conductivity_W_per_m_K": 1.1}, "ground_state": {"method": "r²SCAN", "program": "dft", "energy_above_hull_meV_per_atom": 0, "magnetic_order": "none"}, "run_times": {"this_property": ["r²SCAN relaxation in a fixed cell for the elastic constants, 9 runs (52 atoms, 24 k-points): from 56 s (3 steps) to 2.1 min (5 steps) on 16 vCPUs (Intel Xeon), summing to 14 min."]}}